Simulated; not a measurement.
{"formula": "Ba(PF6)2", "space_group": "P1", "property": "Bader charges", "method": {"name": "r²SCAN+rVV10, with Bader's analysis of the density", "program": "our DFT code", "known_error": "In our tests on over 100 crystals, our DFT code's and VASP's mean charges of an element differed by 0.01 e in the median, and by about 0.3 e at most, in perchlorates, where our DFT code's match a calculation with all the electrons."}, "notes": ["A Bader charge is not an oxidation state: in a salt it's usually smaller, and in an alloy it also counts how the atoms share the space.", "Our own script averages the atoms' charges, and gives any maximum of the density on a bond between two like atoms of a non-metal or metalloid to those atoms.", "The remaining notes are on the crystal's structure and ground state.", "The gap of a halide in r²SCAN+rVV10 is typically 25 to 35% too narrow, by our tests."], "caution": "The crystal's structure or ground state is in some doubt; see the notes after the results.", "values": {"mean_charges_e": {"Ba": 1.79, "P": 3.99, "F": -0.81}, "mean_basin_volumes_Å3": {"Ba": 22.9, "P": 2.2, "F": 13.6}}, "structure": {"cell": {"a": 4.882, "b": 5.212, "c": 9.228, "alpha": 76.11, "beta": 74.83, "gamma": 61.99}, "sites": [["Ba", "1a", 0, 0, 0], ["P", "1a", 0.3052, 0.31, 0.2643], ["P", "1a", 0.3079, 0.4551, 0.7344], ["F", "1a", -0.031, 0.5045, 0.206], ["F", "1a", 0.0322, 0.5308, 0.8964], ["F", "1a", 0.0827, 0.7476, 0.6496], ["F", "1a", 0.1663, 0.1443, 0.4027], ["F", "1a", 0.2491, 0.5617, 0.3493], ["F", "1a", 0.1457, 0.2701, 0.7053], ["F", "1a", 0.459, 0.6256, 0.7912], ["F", "1a", 0.3771, 1.0622, 0.1544], ["F", "1a", 0.4601, 0.4747, 0.1029], ["F", "1a", 0.5193, 0.1521, 0.8441], ["F", "1a", 0.5766, 0.3668, 0.5955], ["F", "1a", 0.6604, 0.1162, 0.2947]], "relaxed_in": "r²SCAN+rVV10", "starting_structure": "a guess, made by putting other elements into another crystal's structure, and relaxing or resizing it with learned potentials"}, "ground_state": {"method": "r²SCAN+rVV10", "program": "our DFT code", "energy_above_hull_meV_per_atom": 0, "magnetic_order": "none"}, "notes_on_the_results": {"notes": ["The basins leave out 4% of the cell, where the density is under 0.001 electrons per bohr³.", "The remaining notes are on the crystal's structure and ground state.", "The crystal's relaxation moved far from the starting structure.", "Learned potentials relaxed some other structures of this formula and put them higher, and DFT didn't calculate them, so one may still be lower."]}, "run_times": {"this_property": ["Our DFT code, r²SCAN+rVV10 single point with Bader charges (15 atoms, 192 k-points): 28 s on 16 vCPUs (AMD EPYC)."]}}